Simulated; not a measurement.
{"material": "R-3 ZnSnF₆(01-12) on P4₂/nmc ZrO₂(100)", "family": "junctions of semiconductors and insulators", "design": {"substrate": "ZrO2 P4_2/nmc", "film": "ZnSnF6", "fit": 1}, "method": "One abrupt interface between two stoichiometric slabs in vacuum, at 0 K, with the film strained to the substrate. Indices are on the axes of each space group's standard setting. Each crystal was relaxed beforehand in r²SCAN+rVV10 in VASP. The learned potential PET-MAD ranked its faces and endings, and with D3 chose the arrangement, and but for magnetic metals and some other magnets set the film's thinning and inner displacements and each slab's far face, which DFT holds as they are. r²SCAN+rVV10 in our DFT code (PAW, 480 eV, dipole correction) relaxed up to 6 Å on each side of the interface, and the same atoms of each slab alone, for up to three pairs of endings. The values are those of the pair with the highest work of separation less the cost of its two cuts, which is the potential's less what the bare slabs gain in DFT. Band edges are those of the unstrained bulk crystals in HSE06, plus any spin–orbit shift from r²SCAN in VASP, lined up by the atoms' potentials in each slab's middle, and followed to the interface along any field there.", "check_against_measurements": {"summary": "The valence offsets were compared with published measurements on 103 pairs, whatever face was measured, and the conduction offsets on 40, many of them derived from measured gaps. They were 0.91 and 0.93 eV off (root mean square). Half of the valence offsets were within 0.38 eV, but 19 missed by over 1 eV, and the worst by 3.9 eV. Sorted afterwards, those with a face that is said to be made neutral by a partly filled plane, or with a warning of a field, did no better than predicting no change, and those with a gap of over 6 eV were about 1.2 eV off. The work and the dipole are unchecked. About a fifth of the library was added after this comparison: most of its magnets, ordered alloys and semimetals, every crystal of over 24 atoms, and those with Pr, Nd or a noble gas.", "properties": {"valence offset": {"bar": "missed, with a mean error in a change of 0.92 eV, against a bar of 0.35 and 1.76 for predicting no change", "least_change_taken_as_resolved": "0.95 eV"}, "conduction offset": {"bar": "missed, with a mean error in a change of 0.70 eV, against a bar of 0.35 and 1.42 for predicting no change", "least_change_taken_as_resolved": "0.95 eV"}}}, "known_limit": "Our DFT code often warns that a k-mesh, which is shifted off Γ, lacks the crystal's symmetry. For 107 bulk crystals with that warning, the HSE06 gaps were within 0.1 eV of VASP's. Its effect on the slabs is untested.", "warnings": ["Nothing tests how far the two crystals would react in time, or whether this interface could be grown. Other faces, endings or oxygen contents can give very different values."], "caution": "Some of these results are doubtful; see the notes after them.", "substrate": {"formula": "ZrO2", "space_group": "P4_2/nmc", "lattice_lengths_A": [3.596, 3.596, 5.201], "face": "(100)", "cells_in_the_ending": 1, "outer_planes_before_relaxing": "ZrO₂, ZrO₂ at 1.8 Å", "on_the_relaxed_bare_face": "each element's outermost atom lies at a depth of 0.0 Å for O and 0.3 Å for Zr", "hse06_gap_eV": 5.69, "r2scan_rvv10_gap_without_spin_orbit_coupling_eV": 4.58, "spin_orbit_coupling_included": true, "bare_ionisation_energy_eV": 7.11, "bare_electron_affinity_eV": 1.42}, "film": {"formula": "ZnSnF6", "space_group": "R-3", "lattice_lengths_A": [5.0, 5.0, 13.991], "face": "(01-12)", "cells_in_the_ending": 1, "outer_planes_before_relaxing": "F, F₂ at 1.3 Å, ZnSn at 1.8 Å, F₂ at 2.4 Å (the cut goes through a plane of F₂, and leaves it partly filled, with F)", "on_the_relaxed_bare_face": "each element's outermost atom lies at a depth of 0.0 Å for F, 1.8 Å for Sn and 2.0 Å for Zn", "note": "The lattice lengths are the unstrained crystal's, and the bare levels the strained film's.", "hse06_gap_eV": 6.33, "r2scan_rvv10_gap_without_spin_orbit_coupling_eV": 4.55, "spin_orbit_coupling_included": true, "bare_ionisation_energy_eV": 11.94, "bare_electron_affinity_eV": 5.61}, "fit": "2 cells of ZnSnF₆(01-12) on 3 of ZrO₂(100), with [2-1-10] along [001], in 56.1 Å² and 179 atoms; the film is strained by +4.0% and −1.7% in the plane and +0.5% along its normal", "values": {"valence_offset_eV": -4.9, "conduction_offset_eV": -4.27, "work_of_separation_J_per_m2": 0.49, "shortest_distance_across_A": 2.24, "interface_dipole_eV": -0.07, "alignment": "staggered (type II), with the lower conduction edge in ZnSnF₆ and the higher valence edge in ZrO₂"}, "standard_errors": {}, "definitions": {"valence_offset_eV": "The film's valence edge less the substrate's.", "conduction_offset_eV": "The film's conduction edge less the substrate's.", "work_of_separation_J_per_m2": "The energy to part the interface into two relaxed slabs, with the film still strained.", "shortest_distance_across_A": "The shortest distance between an atom of the substrate and one of the film.", "interface_dipole_eV": "How far joining raises the film's levels against the substrate's, from where a common vacuum level puts them."}, "search": ["the learned potential PET-MAD, with D3's dispersion, relaxed 32 placings, and has a work of separation of 0.82 J/m² for this one", "ZrO₂ ends, before relaxing and in one cell of its face, in ZrO₂, ZrO₂ at 1.8 Å", "ZnSnF₆ ends, before relaxing and in one cell of its face, in F, F₂ at 1.3 Å, ZnSn at 1.8 Å, F₂ at 2.4 Å (the cut goes through a plane of F₂, and leaves it partly filled, with F)"], "other_endings": [], "bonding": "shortest distance across 2.24 Å (F–Zr, the film's atom first); contacts within 1.17 times their covalent radii and 0.7 Å of both atoms' shortest: F–Zr 3.6 per nm² at 2.24–2.27 Å", "structure": {"cell_A": [[0.0, 5.201, 0.0], [-10.788, 0.0, 0.0], [0.0, 0.0, 51.84]], "symbols": "Zr O O Zr O O Zr O O Zr O O Zr O O Zr O O Zr O O Zr O O Zr O O Zr O O Zr O O Zr O O Zr O O Zr O O Zr O O Zr O O Zr O O Zr O O Zr O O Zr O O Zr O O Zr O O Zr O O Zr O O Zr O O Zr O O Zr O O Zr O O Zr O O Zr O O Zr O O Zr O O Zr O O F F F Zn Sn F F F F F F Zn Sn F F F F F F Zn Sn F F F F F F Zn Sn F F F F F F Zn Sn F F F F F F Zn Sn F F F F F F Zn Sn F F F F F F Zn Sn F F F F F F Zn Sn F F F F F F Zn Sn F F F", "substrate_atoms": 99, "positions_from_the_learned_potential_A": [[-7.19, 2.11, 6.95], [-5.39, 0.98, 6.61], [-5.39, 3.43, 6.66], [-5.39, 4.76, 8.21], [-7.19, 0.75, 8.47], [-7.19, 3.39, 8.5], [-7.19, 2.55, 10.43], [-5.39, 1.6, 10.43], [-5.4, 4.19, 10.28], [-5.39, 0.0, 12.12], [-7.19, 1.04, 12.12], [-7.19, 3.64, 12.12], [-7.19, 2.6, 13.92], [-5.39, 1.56, 13.92], [-5.39, 4.16, 13.92], [-5.39, 0.0, 15.71], [-7.19, 1.04, 15.71], [-7.19, 3.64, 15.71], [-7.19, 2.6, 17.51], [-5.39, 1.56, 17.51], [-5.39, 4.16, 17.51], [-5.39, 0.0, 19.31], [-7.19, 1.04, 19.31], [-7.19, 3.64, 19.31], [-7.19, 2.55, 21.02], [-5.38, 1.61, 20.98], [-5.37, 4.21, 21.12], [-5.39, 4.87, 23.18], [-7.19, 0.88, 22.86], [-7.19, 3.51, 22.86], [-7.19, 2.24, 24.43], [-5.44, 1.09, 24.75], [-5.45, 3.57, 24.73], [-3.6, 2.11, 6.95], [-1.8, 0.98, 6.61], [-1.8, 3.43, 6.66], [-1.8, 4.76, 8.21], [-3.59, 0.75, 8.47], [-3.6, 3.39, 8.5], [-3.59, 2.55, 10.43], [-1.8, 1.6, 10.43], [-1.8, 4.19, 10.28], [-1.8, 0.0, 12.12], [-3.6, 1.04, 12.12], [-3.6, 3.64, 12.12], [-3.6, 2.6, 13.92], [-1.8, 1.56, 13.92], [-1.8, 4.16, 13.92], [-1.8, 0.0, 15.71], [-3.6, 1.04, 15.71], [-3.6, 3.64, 15.71], [-3.6, 2.6, 17.51], [-1.8, 1.56, 17.51], [-1.8, 4.16, 17.51], [-1.8, 0.0, 19.31], [-3.6, 1.04, 19.31], [-3.6, 3.64, 19.31], [-3.59, 2.57, 21.04], [-1.8, 1.62, 20.99], [-1.8, 4.21, 21.14], [-1.8, 4.87, 23.21], [-3.59, 0.85, 22.97], [-3.61, 3.48, 22.93], [-3.59, 2.22, 24.54], [-1.79, 1.08, 24.81], [-1.8, 3.55, 24.74], [-0.0, 2.11, 6.95], [-8.99, 0.98, 6.61], [-8.99, 3.43, 6.66], [-8.99, 4.76, 8.21], [-10.79, 0.75, 8.47], [-0.0, 3.39, 8.5], [-10.78, 2.55, 10.43], [-8.99, 1.6, 10.43], [-8.99, 4.19, 10.28], [-8.99, 0.0, 12.12], [0.0, 1.04, 12.12], [0.0, 3.64, 12.12], [0.0, 2.6, 13.92], [-8.99, 1.56, 13.92], [-8.99, 4.16, 13.92], [-8.99, 0.0, 15.71], [0.0, 1.04, 15.71], [0.0, 3.64, 15.71], [0.0, 2.6, 17.51], [-8.99, 1.56, 17.51], [-8.99, 4.16, 17.51], [-8.99, 0.0, 19.31], [0.0, 1.04, 19.31], [0.0, 3.64, 19.31], [-0.0, 2.57, 21.04], [-9.0, 1.62, 20.98], [-9.02, 4.21, 21.12], [-8.99, 4.88, 23.17], [-0.0, 0.85, 22.97], [-10.78, 3.48, 22.94], [-10.78, 2.23, 24.55], [-8.94, 1.09, 24.76], [-8.94, 3.57, 24.72], [-2.35, 3.62, 45.23], [-4.19, 1.88, 43.92], [-6.89, 1.27, 43.87], [-5.27, 0.36, 43.27], [-2.55, 2.93, 43.48], [-3.65, 4.52, 42.95], [-6.28, 3.89, 42.9], [-2.74, 2.33, 41.58], [-5.43, 1.13, 41.45], [-1.92, 4.64, 40.18], [-4.63, 3.96, 40.16], [-2.95, 2.97, 39.64], [-5.65, 0.37, 39.64], [-6.66, 2.0, 39.14], [-3.99, 1.31, 39.11], [-5.89, 4.86, 37.81], [-3.17, 3.68, 37.78], [-5.07, 2.04, 36.48], [-2.4, 1.34, 36.45], [-6.11, 0.37, 35.94], [-3.41, 2.97, 35.94], [-4.42, 4.6, 35.44], [-1.75, 3.91, 35.41], [-3.65, 2.26, 34.11], [-6.32, 1.08, 34.08], [-2.83, 4.64, 32.78], [-5.56, 3.94, 32.75], [-3.87, 2.96, 32.28], [-6.56, 0.37, 32.27], [-2.21, 1.97, 31.7], [-4.94, 1.32, 31.66], [-6.8, 4.88, 30.4], [-4.19, 3.68, 30.35], [-5.92, 1.98, 28.67], [-3.22, 1.43, 29.11], [-7.0, 0.3, 28.56], [-4.23, 3.03, 28.51], [-5.38, 4.55, 27.93], [-2.64, 4.13, 28.07], [-3.88, 2.27, 26.73], [-7.75, 3.62, 45.23], [-9.59, 1.88, 43.92], [-1.49, 1.27, 43.87], [-10.67, 0.36, 43.27], [-7.94, 2.93, 43.48], [-9.04, 4.52, 42.95], [-0.88, 3.89, 42.9], [-8.13, 2.33, 41.58], [-0.04, 1.13, 41.45], [-7.31, 4.64, 40.18], [-10.02, 3.96, 40.16], [-8.35, 2.97, 39.64], [-0.26, 0.37, 39.64], [-1.26, 2.0, 39.14], [-9.38, 1.31, 39.11], [-0.49, 4.86, 37.81], [-8.57, 3.68, 37.78], [-10.47, 2.04, 36.48], [-7.8, 1.34, 36.45], [-0.71, 0.37, 35.94], [-8.8, 2.97, 35.94], [-9.81, 4.6, 35.44], [-7.14, 3.91, 35.41], [-9.04, 2.26, 34.11], [-0.93, 1.08, 34.08], [-8.22, 4.64, 32.78], [-0.16, 3.94, 32.75], [-9.26, 2.97, 32.27], [-1.17, 0.38, 32.28], [-7.6, 1.97, 31.68], [-10.31, 1.32, 31.69], [-1.36, 4.8, 30.46], [-9.38, 3.65, 30.29], [-0.58, 2.11, 29.15], [-8.63, 1.43, 28.63], [-1.56, 0.45, 28.71], [-9.76, 3.07, 28.46], [-10.73, 4.75, 28.04], [-8.11, 3.99, 27.83], [-10.49, 2.37, 26.76]], "relaxed_positions_A": [[-7.19, 2.11, 6.95], [-5.39, 0.98, 6.61], [-5.39, 3.43, 6.66], [-5.39, 4.76, 8.21], [-7.19, 0.75, 8.47], [-7.19, 3.39, 8.5], [-7.19, 2.55, 10.43], [-5.39, 1.6, 10.43], [-5.4, 4.19, 10.28], [-5.39, 0.0, 12.12], [-7.19, 1.04, 12.12], [-7.19, 3.64, 12.12], [-7.19, 2.6, 13.92], [-5.39, 1.56, 13.92], [-5.39, 4.16, 13.92], [-5.39, 0.0, 15.71], [-7.19, 1.04, 15.71], [-7.19, 3.64, 15.71], [-7.19, 2.6, 17.51], [-5.39, 1.56, 17.51], [-5.39, 4.16, 17.51], [-5.39, 0.0, 19.31], [-7.19, 1.04, 19.31], [-7.19, 3.64, 19.31], [-7.19, 2.54, 21.0], [-5.39, 1.6, 21.01], [-5.38, 4.19, 21.14], [-5.39, 4.82, 23.18], [-7.2, 0.83, 22.88], [-7.19, 3.47, 22.9], [-7.19, 2.18, 24.43], [-5.45, 1.02, 24.79], [-5.42, 3.5, 24.76], [-3.6, 2.11, 6.95], [-1.8, 0.98, 6.61], [-1.8, 3.43, 6.66], [-1.8, 4.76, 8.21], [-3.59, 0.75, 8.47], [-3.6, 3.39, 8.5], [-3.59, 2.55, 10.43], [-1.8, 1.6, 10.43], [-1.8, 4.19, 10.28], [-1.8, 0.0, 12.12], [-3.6, 1.04, 12.12], [-3.6, 3.64, 12.12], [-3.6, 2.6, 13.92], [-1.8, 1.56, 13.92], [-1.8, 4.16, 13.92], [-1.8, 0.0, 15.71], [-3.6, 1.04, 15.71], [-3.6, 3.64, 15.71], [-3.6, 2.6, 17.51], [-1.8, 1.56, 17.51], [-1.8, 4.16, 17.51], [-1.8, 0.0, 19.31], [-3.6, 1.04, 19.31], [-3.6, 3.64, 19.31], [-3.59, 2.56, 21.02], [-1.8, 1.6, 21.02], [-1.8, 4.19, 21.16], [-1.8, 4.82, 23.21], [-3.59, 0.81, 22.98], [-3.61, 3.45, 22.94], [-3.6, 2.17, 24.51], [-1.79, 1.01, 24.84], [-1.8, 3.48, 24.75], [-0.0, 2.11, 6.95], [-8.99, 0.98, 6.61], [-8.99, 3.43, 6.66], [-8.99, 4.76, 8.21], [-10.79, 0.75, 8.47], [-0.0, 3.39, 8.5], [-10.78, 2.55, 10.43], [-8.99, 1.6, 10.43], [-8.99, 4.19, 10.28], [-8.99, 0.0, 12.12], [0.0, 1.04, 12.12], [0.0, 3.64, 12.12], [0.0, 2.6, 13.92], [-8.99, 1.56, 13.92], [-8.99, 4.16, 13.92], [-8.99, 0.0, 15.71], [0.0, 1.04, 15.71], [0.0, 3.64, 15.71], [0.0, 2.6, 17.51], [-8.99, 1.56, 17.51], [-8.99, 4.16, 17.51], [-8.99, 0.0, 19.31], [0.0, 1.04, 19.31], [0.0, 3.64, 19.31], [-0.0, 2.56, 21.02], [-9.0, 1.6, 21.0], [-9.01, 4.19, 21.15], [-8.99, 4.82, 23.19], [0.0, 0.81, 22.98], [-10.78, 3.45, 22.95], [-10.79, 2.17, 24.52], [-8.94, 1.02, 24.8], [-8.96, 3.5, 24.76], [-2.37, 3.64, 45.16], [-4.21, 1.89, 43.85], [-6.9, 1.29, 43.8], [-5.29, 0.37, 43.2], [-2.56, 2.94, 43.41], [-3.67, 4.54, 42.88], [-6.29, 3.91, 42.83], [-2.75, 2.35, 41.51], [-5.45, 1.14, 41.38], [-1.93, 4.65, 40.11], [-4.64, 3.97, 40.09], [-2.97, 2.99, 39.58], [-5.67, 0.38, 39.58], [-6.67, 2.02, 39.07], [-4.0, 1.32, 39.04], [-5.9, 4.88, 37.74], [-3.19, 3.69, 37.71], [-5.09, 2.05, 36.41], [-2.42, 1.36, 36.38], [-6.12, 0.39, 35.88], [-3.42, 2.99, 35.88], [-4.43, 4.62, 35.37], [-1.76, 3.92, 35.34], [-3.66, 2.28, 34.04], [-6.34, 1.09, 34.01], [-2.85, 4.65, 32.71], [-5.57, 3.96, 32.68], [-3.88, 2.99, 32.17], [-6.58, 0.38, 32.19], [-2.19, 2.01, 31.71], [-4.93, 1.32, 31.64], [-6.81, 4.92, 30.33], [-4.22, 3.68, 30.29], [-5.91, 1.98, 28.64], [-3.18, 1.49, 29.14], [-6.99, 0.31, 28.45], [-4.22, 3.03, 28.42], [-5.37, 4.55, 27.89], [-2.64, 4.16, 28.04], [-3.81, 2.15, 26.75], [-7.76, 3.64, 45.16], [-9.6, 1.89, 43.85], [-1.51, 1.29, 43.8], [-10.68, 0.37, 43.2], [-7.96, 2.94, 43.41], [-9.06, 4.54, 42.88], [-0.9, 3.91, 42.83], [-8.15, 2.35, 41.51], [-0.06, 1.14, 41.38], [-7.33, 4.65, 40.11], [-10.04, 3.97, 40.09], [-8.36, 2.99, 39.58], [-0.27, 0.38, 39.58], [-1.28, 2.02, 39.07], [-9.4, 1.32, 39.04], [-0.51, 4.88, 37.74], [-8.58, 3.69, 37.71], [-10.48, 2.05, 36.41], [-7.81, 1.36, 36.38], [-0.73, 0.39, 35.88], [-8.82, 2.99, 35.88], [-9.82, 4.62, 35.37], [-7.16, 3.92, 35.34], [-9.06, 2.28, 34.04], [-0.95, 1.09, 34.01], [-8.24, 4.65, 32.71], [-0.18, 3.96, 32.68], [-9.28, 2.99, 32.16], [-1.18, 0.39, 32.2], [-7.6, 2.0, 31.66], [-10.3, 1.31, 31.68], [-1.37, 4.86, 30.38], [-9.39, 3.64, 30.23], [-0.54, 2.1, 29.18], [-8.6, 1.45, 28.6], [-1.56, 0.51, 28.57], [-9.77, 3.06, 28.37], [-10.73, 4.75, 28.01], [-8.11, 4.0, 27.81], [-10.58, 2.27, 26.78]], "largest_force_eV_per_A": 0.049}, "notes_on_the_results": {"warnings": ["ZnSnF₆'s bare levels, and so the dipole, are those of its partly filled plane, and may be far from a real surface's. So may the line-up, where the crystals hardly bond."]}, "run_times": ["structure search with the learned potential PET-MAD and D3 (179 atoms): 478 s on 16 vCPUs (AMD EPYC).", "r²SCAN+rVV10 potentials and edges of a bulk crystal in our DFT code, 2 runs (6 to 8 atoms): 4 s each on 16 vCPUs (AMD EPYC).", "HSE06 band edges of a bulk crystal in our DFT code, 2 runs (6 to 8 atoms): 6 to 13 s each on 16 vCPUs (AMD EPYC).", "r²SCAN+rVV10 relaxation of a slab in our DFT code, 3 runs (80 to 179 atoms): 51 to 432 s each on 16 vCPUs (AMD EPYC, Intel Xeon).", "r²SCAN+rVV10 single point of a slab in our DFT code, 3 runs (80 to 179 atoms): 56 to 155 s each on 16 vCPUs (AMD EPYC, Intel Xeon)."]}